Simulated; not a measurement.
{"series": "Pairs of O on a site of N with a defect on a site of N in β-Si3N4, at the charge +2", "what_changes": "the partner", "about": "These values are gathered from the members' own records, and the series may have further members that aren't given here. A pair of members is compared in the methods that have both. The methods disagree on it if two put it in opposite orders, each by more than any stated margin, and it's otherwise too close to tell if one is within that margin. Signs are counted likewise. A percentage is null where the mean size is within the margin. Agreement between methods doesn't show that they're right.", "quantities": [{"quantity": "the relaxation volume with the Fermi level tied to the conduction band's edge, in Å³", "methods_and_checks": ["Plane-wave PAW DFT, from supercells' stresses, with each method on its own lattice. Against measurements, and as a share of their mean size, HSE06 missed the volumes of 12 dopants in Si, Ge, GaAs and diamond by 20% on average, the pressure shifts of 16 levels in Si, Ge, GaAs and InP by 19%, and the traceless dipoles of 6 defects in Si and diamond by 26%, with every clear sign right. Most of those levels' shifts are largely the band's own. No other host was checked, and so no oxide or nitride."], "members": [{"member": "C on a site of N", "note": "In the search this pair lay above its separated parts at every Fermi level, so it isn't bound, and would last only while they can't move.", "HSE06": 5.0, "DD-r²SCAN": 5.0, "r²SCAN": 5.4}, {"member": "O on a site of N", "note": "In the search this pair lay above its separated parts at every Fermi level, so it isn't bound, and would last only while they can't move.", "HSE06": 2.3, "DD-r²SCAN": 2.2, "r²SCAN": 2.5}, {"member": "a vacancy of N", "note": "In the search this pair lay above its separated parts at every Fermi level, so it isn't bound, and would last only while they can't move.", "HSE06": 2.2, "DD-r²SCAN": 2.3, "r²SCAN": 2.6}], "agreement": {"margin": 0.7, "all methods": {"on_each_member's_sign": {"agree": 3, "disagree": 0}, "on_each_pair's_order": {"agree": 2, "disagree": 0, "too_close_to_tell": 1}}, "DD-r²SCAN against HSE06": {"on_each_member's_sign": {"agree": 3, "disagree": 0}, "on_each_pair's_order": {"agree": 2, "disagree": 0, "too_close_to_tell": 1}, "mean_difference": 0.0, "mean_absolute_difference_as_percent_of_the_mean_size": 2.1, "mean_absolute_difference_in_changes_between_members_as_percent_of_their_mean_size": 7.1}, "r²SCAN against HSE06": {"on_each_member's_sign": {"agree": 3, "disagree": 0}, "on_each_pair's_order": {"agree": 2, "disagree": 0, "too_close_to_tell": 1}, "mean_difference": 0.333, "mean_absolute_difference_as_percent_of_the_mean_size": 10.5, "mean_absolute_difference_in_changes_between_members_as_percent_of_their_mean_size": 7.1}}}]}